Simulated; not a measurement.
{"material": "Re2C", "structure_type": "space group P6_3/mmc", "space_group": "P6_3/mmc (194)", "method": "Plane-wave PAW DFT, on a perfect, fully ordered crystal. r²SCAN, PBEsol and RPBE each relaxed it at 0 K within its space group, and searched its primitive cell for a lower electronic or magnetic state. Each keeps its own lattice. The main method is r²SCAN, whose lattice and moments any further method takes, with no such search. Spin–orbit coupling is left out unless it's named. The values are thermal means at 295 K over the interpolated bands' Fermi surface, of both spins. ρλ is the resistivity times the mean free path if every state has the same path, and at equal specularity and reflection a lower one usually means that walls and grain boundaries cost less. Its mean is that of the mean conductivity. The ballistic conductance is per area of the named plane. Sheets are counted in the double-zone scheme where the space group sticks bands together. These values have no lab check of their own.", "conventional_cell_by_method": {"r²SCAN": {"a_A": 2.8464, "c_A": 9.8447}, "PBEsol": {"a_A": 2.8346, "c_A": 9.8245}, "RPBE": {"a_A": 2.8692, "c_A": 9.9275}}, "primitive_cell_in_r²SCAN": {"vectors_A": [[2.8464, 0.0, 0.0], [-1.4232, 2.4651, 0.0], [0.0, 0.0, 9.8447]], "fractional_sites": [["Re", 0.3333, 0.6667, 0.6083], ["Re", 0.6667, 0.3333, 0.1083], ["Re", 0.6667, 0.3333, 0.3917], ["Re", 0.3333, 0.6667, 0.8917], ["C", 0.3333, 0.6667, 0.25], ["C", 0.6667, 0.3333, 0.75]]}, "by_method": {"r²SCAN": {"rho_lambda_1e-16_ohm_m2": {"along a": 16.1, "along c": 6.73, "mean": 11.0}, "ballistic_conductance_1e15_S_m2": {"(0001)": 0.904, "(10-10)": 0.504, "(11-20)": 0.501, "(10-11)": 0.564, "mean over all planes": 0.683}, "area_of_both_spins_per_A2": 27.8, "mean_speed_1e5_m_s": 8.63, "states_per_eV_and_atom": 0.232}, "PBEsol": {"rho_lambda_1e-16_ohm_m2": {"along a": 15.7, "along c": 6.6, "mean": 10.8}, "ballistic_conductance_1e15_S_m2": {"(0001)": 0.922, "(10-10)": 0.514, "(11-20)": 0.511, "(10-11)": 0.576, "mean over all planes": 0.696}, "area_of_both_spins_per_A2": 28.4, "mean_speed_1e5_m_s": 8.35, "states_per_eV_and_atom": 0.241}, "RPBE": {"rho_lambda_1e-16_ohm_m2": {"along a": 16.2, "along c": 6.79, "mean": 11.1}, "ballistic_conductance_1e15_S_m2": {"(0001)": 0.897, "(10-10)": 0.501, "(11-20)": 0.497, "(10-11)": 0.561, "mean over all planes": 0.678}, "area_of_both_spins_per_A2": 27.6, "mean_speed_1e5_m_s": 8.03, "states_per_eV_and_atom": 0.253}, "r²SCAN with spin–orbit coupling": {"rho_lambda_1e-16_ohm_m2": {"along a": 16.1, "along c": 6.88, "mean": 11.1}, "ballistic_conductance_1e15_S_m2": {"(0001)": 0.885, "(10-10)": 0.505, "(11-20)": 0.501, "(10-11)": 0.56, "mean over all planes": 0.675}, "area_of_both_spins_per_A2": 27.5, "mean_speed_1e5_m_s": 8.31, "states_per_eV_and_atom": 0.237}, "LAK": {"rho_lambda_1e-16_ohm_m2": {"along a": 16.2, "along c": 6.87, "mean": 11.2}, "ballistic_conductance_1e15_S_m2": {"(0001)": 0.886, "(10-10)": 0.497, "(11-20)": 0.495, "(10-11)": 0.556, "mean over all planes": 0.671}, "area_of_both_spins_per_A2": 27.4, "mean_speed_1e5_m_s": 8.76, "states_per_eV_and_atom": 0.224}, "TASK": {"rho_lambda_1e-16_ohm_m2": {"along a": 16.1, "along c": 6.72, "mean": 11.0}, "ballistic_conductance_1e15_S_m2": {"(0001)": 0.905, "(10-10)": 0.502, "(11-20)": 0.499, "(10-11)": 0.563, "mean over all planes": 0.682}, "area_of_both_spins_per_A2": 27.8, "mean_speed_1e5_m_s": 9.05, "states_per_eV_and_atom": 0.221}, "HSE06": {"rho_lambda_1e-16_ohm_m2": {"along a": 16.4, "along c": 6.84, "mean": 11.2}, "ballistic_conductance_1e15_S_m2": {"(0001)": 0.888, "(10-10)": 0.494, "(11-20)": 0.49, "(10-11)": 0.553, "mean over all planes": 0.671}, "area_of_both_spins_per_A2": 27.3, "mean_speed_1e5_m_s": 9.81, "states_per_eV_and_atom": 0.2}}, "mean_rho_lambda": {"range_across_methods_as_percent_of_their_mean": 3.7, "over_copper's_in_the_same_functional": {"r²SCAN": 1.67, "PBEsol": 1.65, "RPBE": 1.6, "r²SCAN with spin–orbit coupling": 1.69, "LAK": 1.69, "TASK": 1.67, "HSE06": 1.7}}, "sheets_in_r²SCAN_at_0_K_with_at_least_1_percent_of_the_area": [{"copies": 1, "form": "open", "percent_of_the_area": 57.0, "mean_speed_1e5_m_s": 8.91}, {"copies": 1, "form": "closed, around electrons", "percent_of_the_area": 43.0, "mean_speed_1e5_m_s": 8.23}], "percent_of_the_projected_states_within_0.1_eV_of_the_Fermi_level_in_r²SCAN": {"Re s": 1, "Re p": 1, "Re d": 87, "C p": 11}, "run_times": ["r²SCAN relaxation of the crystal, with a search for lower electronic states, in the DFT code (6 atoms): 59 s on 32 vCPUs (AMD EPYC 9755).", "PBEsol relaxation of the crystal, with a search for lower electronic states, in the DFT code (6 atoms): 23 s on 32 vCPUs (AMD EPYC).", "RPBE relaxation of the crystal, with a search for lower electronic states, in the DFT code (6 atoms): 30 s on 32 vCPUs (AMD EPYC).", "r²SCAN Fermi surface, in the DFT code (6 atoms): 12 s on 16 vCPUs (AMD EPYC).", "PBEsol Fermi surface, in the DFT code (6 atoms): 18 s on 16 vCPUs (Intel Xeon).", "RPBE Fermi surface, in the DFT code (6 atoms): 7 s on 16 vCPUs (AMD EPYC).", "r²SCAN with spin–orbit coupling Fermi surface, in the DFT code (6 atoms): 28 s on 16 vCPUs (AMD EPYC).", "LAK Fermi surface, in the DFT code (6 atoms): 9 s on 16 vCPUs (AMD EPYC).", "TASK Fermi surface, in the DFT code (6 atoms): 9 s on 16 vCPUs (AMD EPYC).", "HSE06 Fermi surface, in the DFT code (6 atoms): 52 s on 16 vCPUs (AMD EPYC 9755)."]}